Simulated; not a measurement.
{"material": "amorphous La₅₅Si₃₆Ti₉ oxide", "family": "silicate, aluminate and oxynitride glasses", "design": {"Al": 0, "Mg": 0, "Sr": 0, "La": 55, "Y": 0, "Sc": 0, "Ta": 0, "Ti": 9, "nitrogen": 0}, "nominal_atomic_percent": {"La": 20.18, "Si": 13.21, "Ti": 3.3, "O": 63.3}, "method": "One small cell of this glass, which a learned potential quenched from the melt. r²SCAN in the DFT code relaxed the atoms without spin, in a cell whose volume the potential had set, and HSE06 was run on the result. A gap lies between a cell's highest filled and lowest empty levels at Γ, so tail and defect states count. The formation energy is from the elements' crystals and O₂ and N₂ molecules, with no correction. The quench is many orders of magnitude faster than any real melt's, and the glass has no hydrogen or pores, so a deposited film may be denser or lighter. This composition may crystallise or unmix when it is really melted.", "check_against_measurements": "None of these values has been checked against measurements.", "atoms_in_the_cell": {"La": 16, "O": 50, "Si": 10, "Ti": 3}, "shows_crystalline_order": false, "formation_energy_ev_per_atom": -3.459, "r2scan_gap_ev": 3.639, "hse06_gap_ev": 4.948, "relaxation": {"converged": true, "steps": 9, "energy_change_ev": -0.189, "largest_force_left_ev_per_angstrom": 0.026}, "structure_from_the_learned_potential": {"cubic_cell_side_angstrom": 10.52, "positions_angstrom": {"La": [[8.478, 5.929, 2.091], [8.359, 6.81, 5.902], [7.055, 5.621, 9.15], [6.638, 9.858, 4.198], [3.51, 1.105, 0.066], [0.223, 3.634, 0.286], [7.304, 1.553, 0.501], [4.642, 6.572, 3.002], [10.324, 7.313, 9.212], [6.441, 9.444, 8.335], [10.03, 9.779, 2.297], [8.737, 2.194, 7.001], [5.958, 3.707, 4.968], [1.879, 7.83, 5.494], [1.563, 3.46, 3.977], [3.237, 5.609, 9.323]], "O": [[9.163, 5.476, 10.398], [7.988, 8.547, 2.157], [6.859, 5.804, 3.799], [1.687, 0.301, 8.7], [1.549, 6.123, 0.422], [5.512, 1.414, 9.204], [10.107, 8.428, 6.73], [8.127, 2.87, 4.627], [1.994, 8.042, 8.34], [0.37, 4.9, 2.407], [10.358, 9.317, 10.338], [8.992, 9.125, 4.563], [6.358, 2.657, 6.986], [3.975, 9.692, 9.263], [5.463, 8.649, 2.355], [2.562, 1.204, 4.116], [4.95, 7.06, 8.137], [3.175, 9.717, 6.734], [8.009, 7.481, 8.216], [8.016, 0.914, 2.818], [3.124, 1.961, 6.702], [0.814, 3.359, 6.467], [2.531, 10.378, 1.75], [4.012, 6.55, 5.554], [5.348, 1.14, 5.031], [10.42, 7.395, 2.064], [3.773, 9.568, 4.202], [0.522, 5.806, 5.526], [9.165, 4.828, 7.089], [6.6, 9.691, 0.175], [1.248, 9.401, 3.844], [6.597, 6.954, 0.638], [2.291, 6.637, 3.091], [9.96, 1.326, 0.584], [10.439, 2.243, 8.7], [2.346, 3.041, 9.239], [8.431, 0.435, 9.008], [7.867, 10.272, 6.473], [2.48, 3.096, 1.562], [4.068, 4.012, 3.441], [7.403, 3.184, 9.26], [10.36, 2.113, 3.319], [4.263, 5.088, 1.071], [5.055, 2.47, 1.387], [6.349, 5.58, 6.548], [10.309, 0.549, 6.266], [8.411, 3.372, 1.965], [5.019, 4.122, 8.82], [6.156, 8.126, 5.979], [1.037, 5.411, 8.172]], "Si": [[6.65, 8.479, 1.242], [1.118, 6.331, 2.0], [2.546, 10.242, 3.339], [5.938, 2.831, 8.531], [4.01, 3.657, 1.815], [0.268, 4.874, 6.847], [9.401, 9.76, 6.038], [8.766, 2.35, 3.213], [5.279, 6.842, 6.547], [2.698, 9.499, 8.303]], "Ti": [[3.709, 0.652, 5.543], [1.661, 2.175, 7.853], [10.148, 0.438, 9.551]]}}, "structure_relaxed_by_dft": {"cubic_cell_side_angstrom": 10.52, "positions_angstrom": {"La": [[8.467, 5.938, 2.103], [8.448, 6.887, 5.961], [7.095, 5.626, 9.124], [6.656, 9.827, 4.194], [3.464, 1.034, 0.079], [0.218, 3.66, 0.3], [7.271, 1.57, 0.512], [4.635, 6.564, 2.92], [10.367, 7.357, 9.264], [6.442, 9.461, 8.302], [10.041, 9.779, 2.279], [8.744, 2.237, 7.005], [5.961, 3.767, 4.947], [1.94, 7.816, 5.504], [1.561, 3.341, 4.013], [3.283, 5.624, 9.322]], "O": [[9.188, 5.483, 10.413], [7.997, 8.528, 2.153], [6.74, 5.741, 3.717], [1.727, 0.294, 8.657], [1.585, 6.087, 0.474], [5.466, 1.429, 9.176], [10.114, 8.531, 6.776], [8.164, 2.949, 4.628], [2.018, 8.043, 8.275], [0.365, 4.89, 2.46], [10.392, 9.356, 10.329], [9.0, 9.151, 4.575], [6.369, 2.677, 6.975], [3.972, 9.632, 9.298], [5.468, 8.684, 2.323], [2.61, 1.163, 4.004], [4.98, 7.064, 8.111], [3.256, 9.718, 6.74], [8.032, 7.544, 8.253], [7.972, 0.95, 2.85], [3.014, 1.983, 6.538], [0.753, 3.402, 6.485], [2.416, 10.263, 1.741], [4.071, 6.496, 5.553], [5.336, 1.076, 5.076], [10.438, 7.392, 2.056], [3.722, 9.477, 4.198], [0.445, 5.901, 5.658], [9.174, 4.899, 7.257], [6.645, 9.682, 0.154], [1.194, 9.42, 3.916], [6.577, 6.946, 0.649], [2.272, 6.636, 3.138], [9.868, 1.316, 0.599], [10.468, 2.242, 8.724], [2.416, 2.983, 9.178], [8.418, 0.475, 8.989], [7.881, 10.31, 6.474], [2.45, 3.05, 1.53], [4.047, 3.969, 3.425], [7.365, 3.197, 9.282], [10.342, 2.083, 3.298], [4.26, 5.023, 1.043], [5.016, 2.417, 1.376], [6.435, 5.6, 6.545], [10.309, 0.637, 6.232], [8.407, 3.384, 1.956], [5.01, 4.149, 8.754], [6.187, 8.122, 5.968], [1.09, 5.379, 8.25]], "Si": [[6.659, 8.479, 1.229], [1.122, 6.31, 2.041], [2.516, 10.164, 3.327], [5.923, 2.838, 8.516], [3.976, 3.607, 1.809], [0.261, 4.904, 6.938], [9.423, 9.83, 6.031], [8.751, 2.372, 3.212], [5.329, 6.826, 6.53], [2.737, 9.489, 8.284]], "Ti": [[3.69, 0.627, 5.499], [1.654, 2.154, 7.832], [10.108, 0.468, 9.555]]}}, "run_times": ["a learned potential's quench at 7 K/ps in LAMMPS, 4 melts to a run, 4 runs (398 to 403 atoms): 4,242 to 4,432 s each on 4 vCPUs (AMD EPYC).", "a learned potential's quench of 6 small cells in LAMMPS (79 atoms): 275 s on 4 vCPUs (AMD EPYC).", "r²SCAN relaxation, 6 runs (79 to 82 atoms): 50 to 158 s each on 16 vCPUs (AMD EPYC, Intel Xeon).", "r²SCAN single point, 6 runs (79 to 82 atoms): 7 to 11 s each on 16 vCPUs (AMD EPYC, Intel Xeon).", "HSE06 single point, 6 runs (79 to 82 atoms): 23 to 36 s each on 16 vCPUs (AMD EPYC)."]}